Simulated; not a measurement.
{"material": "Fddd Sc₂Se₃(001) on P4₂/mnm MgF₂(100)", "family": "junctions of semiconductors and insulators", "design": {"substrate": "MgF2", "film": "Sc2Se3", "fit": 1}, "method": "One abrupt interface between two stoichiometric slabs in vacuum, at 0 K, with the film strained to the substrate. Indices are on the axes of each space group's standard setting. Each crystal was relaxed beforehand in r²SCAN+rVV10 in VASP. The learned potential PET-MAD ranked its faces and endings, and with D3 chose the arrangement, and but for magnetic metals and some other magnets set the film's thinning and inner displacements and each slab's far face, which DFT holds as they are. r²SCAN+rVV10 in our DFT code (PAW, 480 eV, dipole correction) relaxed up to 6 Å on each side of the interface, and the same atoms of each slab alone, for up to three pairs of endings. The values are those of the pair with the highest work of separation less the cost of its two cuts, which is the potential's less what the bare slabs gain in DFT. Band edges are those of the unstrained bulk crystals in HSE06, plus any spin–orbit shift from r²SCAN in VASP, lined up by the atoms' potentials in each slab's middle, and followed to the interface along any field there.", "check_against_measurements": {"summary": "The valence offsets were compared with published measurements on 103 pairs, whatever face was measured, and the conduction offsets on 40, many of them derived from measured gaps. They were 0.91 and 0.93 eV off (root mean square). Half of the valence offsets were within 0.38 eV, but 19 missed by over 1 eV, and the worst by 3.9 eV. Sorted afterwards, those with a face that is said to be made neutral by a partly filled plane, or with a warning of a field, did no better than predicting no change, and those with a gap of over 6 eV were about 1.2 eV off. The work and the dipole are unchecked. About a fifth of the library was added after this comparison: most of its magnets, ordered alloys and semimetals, every crystal of over 24 atoms, and those with Pr, Nd or a noble gas.", "properties": {"valence offset": {"bar": "missed, with a mean error in a change of 0.92 eV, against a bar of 0.35 and 1.76 for predicting no change", "least_change_taken_as_resolved": "0.95 eV"}, "conduction offset": {"bar": "missed, with a mean error in a change of 0.70 eV, against a bar of 0.35 and 1.42 for predicting no change", "least_change_taken_as_resolved": "0.95 eV"}}}, "known_limit": "Our DFT code often warns that a k-mesh, which is shifted off Γ, lacks the crystal's symmetry. For 107 bulk crystals with that warning, the HSE06 gaps were within 0.1 eV of VASP's. Its effect on the slabs is untested.", "warnings": ["Nothing tests how far the two crystals would react in time, or whether this interface could be grown. Other faces, endings or oxygen contents can give very different values."], "substrate": {"formula": "MgF2", "space_group": "P4_2/mnm", "lattice_lengths_A": [4.586, 4.586, 3.027], "face": "(100)", "cells_in_the_ending": 1, "outer_planes_before_relaxing": "F, Mg at 0.9 Å, F at 1.8 Å, F at 2.3 Å", "on_the_relaxed_bare_face": "each element's outermost atom lies at a depth of 0.0 Å for F and 1.0 Å for Mg", "hse06_gap_eV": 9.63, "r2scan_rvv10_gap_without_spin_orbit_coupling_eV": 8.14, "spin_orbit_coupling_included": false, "bare_ionisation_energy_eV": 11.62, "bare_electron_affinity_eV": 1.98}, "film": {"formula": "Sc2Se3", "space_group": "Fddd", "lattice_lengths_A": [7.689, 10.84, 23.003], "face": "(001)", "cells_in_the_ending": 1, "outer_planes_before_relaxing": "ScSe₂, Sc₂Se₂ at 1.9 Å", "on_the_relaxed_bare_face": "each element's outermost atom lies at a depth of 0.0 Å for Se and 0.4 Å for Sc", "note": "The lattice lengths are the unstrained crystal's, and the bare levels the strained film's.", "hse06_gap_eV": 1.25, "r2scan_rvv10_gap_without_spin_orbit_coupling_eV": 0.9, "spin_orbit_coupling_included": true, "bare_ionisation_energy_eV": 5.44, "bare_electron_affinity_eV": 4.19}, "fit": "2 cells of Sc₂Se₃(001) on 6 of MgF₂(100), with [100] along [01-2], in 83.3 Å² and 224 atoms; the film is strained by +3.5% and −3.5% in the plane and +0.4% along its normal", "values": {"valence_offset_eV": 6.13, "conduction_offset_eV": -2.25, "work_of_separation_J_per_m2": 0.44, "shortest_distance_across_A": 2.1, "interface_dipole_eV": -0.05, "alignment": "straddling (type I), with the lower conduction edge in Sc₂Se₃ and the higher valence edge in Sc₂Se₃"}, "standard_errors": {}, "definitions": {"valence_offset_eV": "The film's valence edge less the substrate's.", "conduction_offset_eV": "The film's conduction edge less the substrate's.", "work_of_separation_J_per_m2": "The energy to part the interface into two relaxed slabs, with the film still strained.", "shortest_distance_across_A": "The shortest distance between an atom of the substrate and one of the film.", "interface_dipole_eV": "How far joining raises the film's levels against the substrate's, from where a common vacuum level puts them."}, "search": ["the learned potential PET-MAD, with D3's dispersion, relaxed 32 placings, and has a work of separation of 0.48 J/m² for this one", "MgF₂ ends, before relaxing and in one cell of its face, in F, Mg at 0.9 Å, F at 1.8 Å, F at 2.3 Å", "Sc₂Se₃ ends, before relaxing and in one cell of its face, in ScSe₂, Sc₂Se₂ at 1.9 Å"], "other_endings": [], "bonding": "shortest distance across 2.10 Å (Sc–F, the film's atom first); contacts within 1.17 times their covalent radii and 0.7 Å of both atoms' shortest: Sc–F 2.4 per nm² at 2.10–2.17 Å, Se–Mg 2.4 per nm² at 2.82–2.89 Å", "structure": {"cell_A": [[6.053, 4.586, 0.0], [-6.053, 9.173, 0.0], [0.0, 0.0, 56.0]], "symbols": "F Mg F F Mg F F Mg F F Mg F F Mg F F Mg F F Mg F F Mg F F Mg F F Mg F F Mg F F Mg F F Mg F F Mg F F Mg F F Mg F F Mg F F Mg F F Mg F F Mg F F Mg F F Mg F F Mg F F Mg F F Mg F F Mg F F Mg F F Mg F F Mg F F Mg F F Mg F F Mg F F Mg F F Mg F F Mg F F Mg F F Mg F F Mg F F Mg F F Mg F F Mg F F Mg F F Mg F F Mg F F Mg F F Mg F F Mg F F Mg F Sc Se Se Sc Se Se Sc Se Se Sc Sc Se Se Sc Se Se Sc Se Se Sc Sc Se Se Sc Se Se Sc Se Se Sc Sc Se Se Sc Se Se Sc Se Se Sc Sc Se Se Sc Se Se Sc Se Se Sc Sc Se Se Sc Se Se Sc Se Se Sc Sc Se Se Sc Se Se Sc Se Se Sc Sc Se Se Sc Se Se Sc Se Se Sc", "substrate_atoms": 144, "positions_from_the_learned_potential_A": [[-3.03, 6.22, 7.38], [-1.51, 6.82, 8.37], [-3.03, 7.89, 9.21], [-1.51, 5.54, 9.83], [-3.03, 4.59, 10.7], [-1.51, 8.25, 11.59], [-3.03, 5.96, 12.11], [-1.51, 6.88, 13.01], [-3.03, 7.78, 13.92], [-1.51, 5.49, 14.4], [-3.03, 4.59, 15.31], [-1.51, 8.27, 16.21], [-3.03, 5.97, 16.69], [-1.51, 6.88, 17.6], [-3.03, 7.78, 18.5], [-1.51, 5.49, 18.99], [-3.03, 4.59, 19.89], [-1.51, 8.26, 20.77], [-3.04, 5.94, 21.32], [-1.5, 6.93, 22.16], [-3.07, 7.82, 23.0], [-1.49, 5.53, 23.51], [-3.07, 4.68, 24.39], [-1.54, 8.04, 25.15], [-3.03, 10.81, 7.38], [-1.51, 11.41, 8.37], [3.03, 3.31, 9.21], [-1.51, 10.13, 9.83], [-3.03, 9.18, 10.7], [4.54, 3.66, 11.59], [-3.03, 10.55, 12.11], [-1.51, 11.47, 13.01], [3.03, 3.2, 13.92], [-1.51, 10.08, 14.4], [-3.03, 9.17, 15.31], [4.54, 3.68, 16.21], [-3.03, 10.56, 16.69], [-1.51, 11.47, 17.6], [3.03, 3.2, 18.5], [-1.51, 10.08, 18.99], [-3.03, 9.17, 19.89], [4.54, 3.66, 20.82], [-3.02, 10.53, 21.35], [-1.52, 11.45, 22.25], [3.06, 3.29, 23.12], [-1.52, 10.2, 23.83], [-3.02, 9.03, 24.49], [4.66, 3.59, 25.54], [-0.0, 1.64, 7.38], [1.51, 2.24, 8.37], [-0.0, 3.31, 9.21], [-4.54, 10.13, 9.83], [-0.0, 0.0, 10.7], [1.51, 3.66, 11.59], [0.0, 1.37, 12.11], [1.51, 2.29, 13.01], [-0.0, 3.2, 13.92], [-4.54, 10.08, 14.4], [0.0, 0.0, 15.31], [1.51, 3.68, 16.21], [0.0, 1.39, 16.69], [1.51, 2.29, 17.6], [-0.0, 3.2, 18.5], [-4.54, 10.08, 18.99], [0.0, 0.0, 19.89], [1.51, 3.67, 20.81], [0.0, 1.33, 21.36], [1.53, 2.32, 22.22], [-0.05, 3.22, 23.07], [-4.51, 10.17, 23.65], [-6.02, 9.16, 24.5], [1.42, 3.63, 25.23], [-0.0, 6.22, 7.38], [1.51, 6.82, 8.37], [-0.0, 7.89, 9.21], [1.51, 5.54, 9.83], [-0.0, 4.59, 10.7], [1.51, 8.25, 11.59], [0.0, 5.96, 12.11], [1.51, 6.88, 13.01], [0.0, 7.78, 13.92], [1.51, 5.49, 14.4], [-0.0, 4.59, 15.31], [1.51, 8.27, 16.21], [0.0, 5.97, 16.69], [1.51, 6.88, 17.6], [0.0, 7.78, 18.5], [1.51, 5.49, 18.99], [-0.0, 4.59, 19.89], [1.52, 8.26, 20.8], [0.03, 5.95, 21.33], [1.53, 6.9, 22.22], [0.03, 7.87, 23.05], [1.54, 5.66, 23.78], [0.02, 4.59, 24.41], [1.68, 8.36, 25.39], [-0.0, 10.81, 7.38], [1.51, 11.41, 8.37], [-0.0, 12.48, 9.21], [1.51, 10.13, 9.83], [-0.0, 9.18, 10.7], [-4.54, 8.25, 11.59], [0.0, 10.55, 12.11], [-4.54, 6.88, 13.01], [0.0, 12.37, 13.92], [1.51, 10.08, 14.4], [-0.0, 9.17, 15.31], [-4.54, 8.27, 16.21], [0.0, 10.56, 16.69], [-4.54, 6.88, 17.6], [0.0, 12.37, 18.5], [1.51, 10.08, 18.99], [-0.0, 9.17, 19.89], [-4.55, 8.25, 20.78], [-0.03, 10.51, 21.35], [1.48, 11.46, 22.16], [-0.01, 12.44, 23.08], [1.45, 10.24, 23.73], [0.01, 9.03, 24.68], [-4.56, 8.63, 25.54], [3.03, 6.22, 7.38], [4.54, 6.82, 8.37], [3.03, 7.89, 9.21], [4.54, 5.54, 9.83], [3.03, 4.59, 10.7], [-1.51, 3.66, 11.59], [3.03, 5.96, 12.11], [-1.51, 2.29, 13.01], [3.03, 7.78, 13.92], [4.54, 5.49, 14.4], [3.03, 4.59, 15.31], [-1.51, 3.68, 16.21], [3.03, 5.97, 16.69], [-1.51, 2.29, 17.6], [3.03, 7.78, 18.5], [4.54, 5.49, 18.99], [3.03, 4.59, 19.89], [-1.51, 3.65, 20.8], [3.02, 5.92, 21.37], [4.54, 6.84, 22.2], [3.08, 7.84, 23.09], [4.52, 5.6, 23.88], [3.0, 4.52, 24.67], [-1.55, 4.55, 25.68], [-1.7, 8.4, 48.24], [-3.1, 10.53, 48.62], [-0.31, 6.26, 48.62], [-4.73, 9.55, 46.73], [-3.28, 7.22, 46.6], [-0.12, 9.57, 46.6], [-1.71, 11.84, 46.76], [-0.22, 6.17, 44.78], [-3.19, 10.63, 44.78], [-1.7, 8.4, 44.72], [1.32, 7.25, 42.81], [-0.18, 9.49, 42.82], [-3.23, 7.31, 42.82], [1.32, 10.69, 40.94], [-3.2, 10.67, 40.91], [-0.2, 6.13, 40.91], [-1.7, 8.4, 40.9], [-3.25, 7.27, 39.03], [-0.16, 9.53, 39.03], [1.32, 7.25, 39.0], [1.32, 3.82, 37.06], [-0.16, 6.09, 37.04], [-3.25, 10.71, 37.04], [-1.7, 4.96, 35.16], [-0.2, 9.57, 35.15], [-3.2, 7.23, 35.15], [1.32, 7.25, 35.12], [-3.23, 10.75, 33.25], [-0.18, 6.05, 33.24], [1.32, 3.81, 33.25], [-1.71, 4.97, 31.33], [-3.19, 7.2, 31.3], [-0.23, 9.6, 31.28], [-1.71, 8.38, 29.29], [-0.15, 6.08, 29.43], [-3.18, 10.75, 29.31], [1.32, 10.7, 29.36], [-0.34, 9.81, 27.42], [-3.08, 7.0, 27.55], [-1.69, 4.81, 27.77], [4.35, 6.11, 48.24], [2.95, 8.24, 48.62], [-0.31, 13.14, 48.62], [1.32, 7.25, 46.73], [2.77, 4.93, 46.6], [-0.12, 2.69, 46.6], [-1.71, 4.96, 46.76], [-0.22, 13.05, 44.78], [2.87, 8.33, 44.78], [4.35, 6.11, 44.72], [-4.73, 9.55, 42.81], [-0.18, 2.61, 42.82], [2.82, 5.02, 42.82], [1.32, 3.81, 40.94], [2.85, 8.38, 40.91], [-0.2, 13.01, 40.91], [4.35, 6.11, 40.9], [2.8, 4.98, 39.03], [-0.16, 2.65, 39.03], [-4.73, 9.55, 39.0], [1.32, 10.69, 37.06], [-0.16, 12.97, 37.04], [2.8, 8.41, 37.04], [-1.7, 11.84, 35.16], [-0.2, 2.69, 35.15], [2.85, 4.94, 35.15], [-4.73, 9.54, 35.12], [2.82, 8.46, 33.25], [-0.18, 12.93, 33.24], [1.32, 10.69, 33.25], [-1.7, 11.83, 31.28], [2.87, 4.88, 31.34], [-0.22, 2.74, 31.36], [4.34, 6.13, 29.45], [-0.11, 13.04, 29.43], [2.75, 8.36, 29.48], [1.33, 3.79, 29.4], [-0.21, 2.62, 27.64], [2.83, 5.03, 27.56], [-1.63, 12.09, 27.6]], "relaxed_positions_A": [[-3.03, 6.22, 7.38], [-1.51, 6.82, 8.37], [-3.03, 7.89, 9.21], [-1.51, 5.54, 9.83], [-3.03, 4.59, 10.7], [-1.51, 8.25, 11.59], [-3.03, 5.96, 12.11], [-1.51, 6.88, 13.01], [-3.03, 7.78, 13.92], [-1.51, 5.49, 14.4], [-3.03, 4.59, 15.31], [-1.51, 8.27, 16.21], [-3.03, 5.97, 16.69], [-1.51, 6.88, 17.6], [-3.03, 7.78, 18.5], [-1.51, 5.49, 18.99], [-3.03, 4.59, 19.89], [-1.51, 8.26, 20.76], [-3.03, 5.95, 21.31], [-1.49, 6.94, 22.18], [-3.07, 7.84, 22.99], [-1.49, 5.52, 23.5], [-3.06, 4.69, 24.39], [-1.53, 8.0, 25.1], [-3.03, 10.81, 7.38], [-1.51, 11.41, 8.37], [3.03, 3.31, 9.21], [-1.51, 10.13, 9.83], [-3.03, 9.18, 10.7], [4.54, 3.66, 11.59], [-3.03, 10.55, 12.11], [-1.51, 11.47, 13.01], [3.03, 3.2, 13.92], [-1.51, 10.08, 14.4], [-3.03, 9.17, 15.31], [4.54, 3.68, 16.21], [-3.03, 10.56, 16.69], [-1.51, 11.47, 17.6], [3.03, 3.2, 18.5], [-1.51, 10.08, 18.99], [-3.03, 9.17, 19.89], [4.54, 3.66, 20.8], [-3.02, 10.54, 21.34], [-1.52, 11.46, 22.26], [3.07, 3.3, 23.1], [-1.52, 10.19, 23.83], [-3.01, 9.03, 24.5], [4.65, 3.57, 25.52], [-0.0, 1.64, 7.38], [1.51, 2.24, 8.37], [-0.0, 3.31, 9.21], [-4.54, 10.13, 9.83], [-0.0, 0.0, 10.7], [1.51, 3.66, 11.59], [0.0, 1.37, 12.11], [1.51, 2.29, 13.01], [0.0, 3.2, 13.92], [-4.54, 10.08, 14.4], [0.0, 0.0, 15.31], [1.51, 3.68, 16.21], [0.0, 1.39, 16.69], [1.51, 2.29, 17.6], [0.0, 3.2, 18.5], [-4.54, 10.08, 18.99], [0.0, 0.0, 19.89], [1.51, 3.66, 20.8], [0.01, 1.34, 21.35], [1.53, 2.32, 22.24], [-0.06, 3.23, 23.06], [-4.51, 10.16, 23.64], [-6.02, 9.16, 24.5], [1.43, 3.59, 25.19], [-0.0, 6.22, 7.38], [1.51, 6.82, 8.37], [-0.0, 7.89, 9.21], [1.51, 5.54, 9.83], [-0.0, 4.59, 10.7], [1.51, 8.25, 11.59], [0.0, 5.96, 12.11], [1.51, 6.88, 13.01], [0.0, 7.78, 13.92], [1.51, 5.49, 14.4], [0.0, 4.59, 15.31], [1.51, 8.27, 16.21], [0.0, 5.97, 16.69], [1.51, 6.88, 17.6], [0.0, 7.78, 18.5], [1.51, 5.49, 18.99], [0.0, 4.59, 19.89], [1.53, 8.25, 20.79], [0.03, 5.96, 21.31], [1.53, 6.91, 22.23], [0.04, 7.89, 23.03], [1.54, 5.65, 23.77], [0.02, 4.59, 24.42], [1.69, 8.34, 25.36], [-0.0, 10.81, 7.38], [1.51, 11.41, 8.37], [-0.0, 12.48, 9.21], [1.51, 10.13, 9.83], [-0.0, 9.18, 10.7], [-4.54, 8.25, 11.59], [0.0, 10.55, 12.11], [-4.54, 6.88, 13.01], [0.0, 12.37, 13.92], [1.51, 10.08, 14.4], [0.0, 9.17, 15.31], [-4.54, 8.27, 16.21], [0.0, 10.56, 16.69], [-4.54, 6.88, 17.6], [0.0, 12.37, 18.5], [1.51, 10.08, 18.99], [0.0, 9.17, 19.89], [-4.55, 8.24, 20.76], [-0.03, 10.52, 21.34], [1.48, 11.47, 22.17], [-0.01, 12.45, 23.07], [1.45, 10.24, 23.72], [0.02, 9.03, 24.68], [-4.56, 8.62, 25.53], [3.03, 6.22, 7.38], [4.54, 6.82, 8.37], [3.03, 7.89, 9.21], [4.54, 5.54, 9.83], [3.03, 4.59, 10.7], [-1.51, 3.66, 11.59], [3.03, 5.96, 12.11], [-1.51, 2.29, 13.01], [3.03, 7.78, 13.92], [4.54, 5.49, 14.4], [3.03, 4.59, 15.31], [-1.51, 3.68, 16.21], [3.03, 5.97, 16.69], [-1.51, 2.29, 17.6], [3.03, 7.78, 18.5], [4.54, 5.49, 18.99], [3.03, 4.59, 19.89], [-1.51, 3.64, 20.78], [3.02, 5.93, 21.35], [4.54, 6.84, 22.21], [3.08, 7.85, 23.07], [4.52, 5.59, 23.86], [3.01, 4.51, 24.68], [-1.55, 4.55, 25.67], [-1.72, 8.39, 48.23], [-3.12, 10.52, 48.61], [-0.33, 6.25, 48.61], [-4.75, 9.54, 46.72], [-3.3, 7.21, 46.59], [-0.14, 9.56, 46.59], [-1.72, 11.83, 46.75], [-0.24, 6.16, 44.77], [-3.2, 10.62, 44.77], [-1.72, 8.39, 44.71], [1.31, 7.24, 42.8], [-0.19, 9.48, 42.81], [-3.25, 7.3, 42.81], [1.31, 10.68, 40.93], [-3.22, 10.66, 40.9], [-0.22, 6.12, 40.9], [-1.72, 8.39, 40.89], [-3.27, 7.26, 39.02], [-0.17, 9.52, 39.02], [1.31, 7.24, 38.99], [1.31, 3.8, 37.05], [-0.18, 6.08, 37.03], [-3.27, 10.7, 37.03], [-1.72, 4.95, 35.15], [-0.21, 9.56, 35.14], [-3.22, 7.22, 35.14], [1.31, 7.24, 35.11], [-3.25, 10.74, 33.24], [-0.19, 6.04, 33.23], [1.31, 3.8, 33.24], [-1.72, 4.96, 31.33], [-3.22, 7.19, 31.26], [-0.24, 9.59, 31.24], [-1.73, 8.37, 29.27], [-0.17, 6.07, 29.4], [-3.19, 10.75, 29.28], [1.31, 10.68, 29.33], [-0.36, 9.79, 27.38], [-3.1, 6.98, 27.5], [-1.71, 4.8, 27.74], [4.33, 6.1, 48.23], [2.93, 8.23, 48.61], [-0.33, 13.13, 48.61], [1.3, 7.24, 46.72], [2.75, 4.92, 46.59], [-0.14, 2.68, 46.59], [-1.72, 4.95, 46.75], [-0.24, 13.04, 44.77], [2.85, 8.32, 44.77], [4.33, 6.1, 44.71], [-4.75, 9.54, 42.8], [-0.19, 2.6, 42.81], [2.8, 5.01, 42.81], [1.31, 3.8, 40.93], [2.83, 8.37, 40.9], [-0.22, 13.0, 40.9], [4.33, 6.1, 40.89], [2.78, 4.97, 39.02], [-0.17, 2.64, 39.02], [-4.75, 9.54, 38.99], [1.31, 10.68, 37.05], [-0.18, 12.96, 37.03], [2.79, 8.4, 37.03], [-1.72, 11.83, 35.15], [-0.21, 2.68, 35.14], [2.83, 4.93, 35.14], [-4.75, 9.53, 35.11], [2.8, 8.45, 33.24], [-0.19, 12.92, 33.23], [1.31, 10.68, 33.24], [-1.72, 11.81, 31.28], [2.85, 4.86, 31.3], [-0.23, 2.73, 31.32], [4.33, 6.12, 29.44], [-0.13, 13.03, 29.41], [2.74, 8.34, 29.47], [1.31, 3.78, 29.36], [-0.24, 2.61, 27.59], [2.82, 5.02, 27.52], [-1.63, 12.07, 27.57]], "largest_force_eV_per_A": 0.051}, "run_times": ["structure search with the learned potential PET-MAD and D3 (224 atoms): 291 s on 16 vCPUs (Intel Xeon).", "r²SCAN+rVV10 potentials and edges of a bulk crystal in our DFT code, 2 runs (6 to 20 atoms): 3 to 9 s each on 16 vCPUs (AMD EPYC).", "HSE06 band edges of a bulk crystal in our DFT code (6 atoms): 5 s on 16 vCPUs (Intel Xeon).", "HSE06 band edges of a bulk crystal in our DFT code (20 atoms): 35 s on 60 vCPUs (AMD EPYC).", "r²SCAN+rVV10 relaxation of a slab in our DFT code, 3 runs (80 to 224 atoms): 96 to 906 s each on 16 vCPUs (Intel Xeon).", "r²SCAN+rVV10 single point of a slab in our DFT code, 3 runs (80 to 224 atoms): 79 to 340 s each on 16 vCPUs (Intel Xeon)."]}